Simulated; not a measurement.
{"series": "Thermal ALD on RuAl(100) from Ru(Me-amd)2(CO)2", "what_changes": "the co-reactant", "about": "These values are gathered from the members' own records, and the series may have further members that aren't given here. A pair of members is compared in the methods that have both. The methods disagree on it if two put it in opposite orders, each by more than any stated margin, and it's otherwise too close to tell if one is within that margin. Signs are counted likewise. A percentage is null where the mean size is within the margin. Agreement between methods doesn't show that they're right.", "quantities": [{"quantity": "the width of the film's window of self-limited growth up to 400 °C, in K (25 for each temperature in it)", "methods_and_checks": ["Our own mean-field simulations of thermal ALD on one face of the film, every 25 °C from 50 to 650 °C, with rate constants from plane-wave DFT: rev-vdW-DF2's structures and vibrations, and each functional's single points. Doses are 10 Pa of the precursor for 2 s and 100 Pa of each co-reactant for 10 s. optB88-vdW is close kin to rev-vdW-DF2, and RPBE has no dispersion, which can give a molecule a false barrier to landing. The model has only the film's own surface and buries free carbon only where a quantity says so, so it can miss the decomposition that ends a real window. It assumes that by-products never return, so that an uphill cycle can run, that a dose of Si or B limits itself, and that just one layer of a compound film can react in a cycle, and mixes freely. It also assumes that H and a co-reactant's own species don't crowd the precursor's, though in DFT's layers they do. Many windows rest on that, so a note gives rev-vdW-DF2's value with shared crowding where it differs. Each cycle has its own list of steps, whose choice can change a carbon-bearing precursor's growth hundreds of times, and decide whether there is any. A full layer can jam, since a step's products need their whole size in it, which can give a false lack of growth. Growth can be very sensitive to those sizes: making one residue 7% smaller cut one cycle's a hundredfold, and giving fragments that differ only in H their own sizes, in place of one, moved some onsets by over 200 K, in several functionals alike. Growth counts as the film's where it's near its composition, the precursor doesn't go on depositing with its residues, and no one foreign solid stays favoured, with over one atom a nm² of its foreign elements on the face, through all the doses (in unlimited growth, the precursor's) of the last cycle, or of most of the last ones where they swing. One usually is after some dose, so a real film may be impure. Growth doesn't count as self-limited where a longer dose of the precursor, or of a co-reactant with Al or Zn, was found to raise the deposit steeply, to several layers. All four functionals put every checked deposition from a halide, a carbonyl or RuO4 too far uphill, by about half of its enthalpy's mean size, so a lack of growth, or etching, may be false even where they agree. This model missed our pass mark against published processes (70% of each outcome right, and temperatures within 50 K, better than guessing their median and 75% in order). So did an earlier version, whose cases guided its changes. It ran at its own doses, on flat faces, and is fitted to no case, but wasn't built blind to any. Growth counted, self-limited or not, at any temperature that the paper tried, unless one foreign solid stayed favoured. The figures are rev-vdW-DF2's. Its new cases are too few for a pass. Of 6 processes that grew the metal, it grew it in 3, but all of those are just old cases with one more dose. In 6 that grew an oxide or a nitride, it grew no metal, but nothing else either. For 7 precursors, its temperatures of decomposition were a mean 219 K from the published ones (42% of the absolute temperature; +162 K with its sign), or 120 K (23%; +40 K) if their carbon can become graphite, against 85 K for guessing their median. Many of the published ones are only upper bounds, and one is disputed. On the old cases, which are no test of the changes, it grew the metal in 19 of the 24 that did (RPBE in 4, and rev-vdW-DF2 in 2 if every adsorbate crowds every other), and wrongly in 3 of the 11 that didn't. It was off by 78 K (16%; +58 K) in 18 lowest reported temperatures of growth, against 47 K for guessing, and by 267 K (50%; +255 K) in 8 of decomposition, or 126 K (24%; +37 K) with graphite, against 86 K. Temperatures outside 50 to 650 °C count as those ends, and without graphite 9 of the 15 precursors didn't decompose below 650 °C. Most of the processes that grew the metal burn the ligands of Ru, Rh or Ir, and none confirms the model's growth from a chloride, or of a silicide or an aluminide. The model also missed our pass mark on published processes for Co, Cu, Ni, Pt, W and four nitrides, with no silicide or aluminide among them. They were listed beforehand, but the model was then changed after runs on closely related cycles, and a few weren't calculated. In rev-vdW-DF2 it grew the metal in 13 of 15 that did (7 if every adsorbate crowds every other, and 4 in RPBE), though two of those were only a Cu precursor's own decomposition. The count stayed at 13 until more of nitrogen's steps were added, which made it 14, but that came after these results had been seen, so the gain is no test. It grew the metal in just 2 of 12 more that had been set aside as poorer tests. It grew a conducting nitride in 2 of 10 that did, and only from 450 °C. Of 28 that gave an oxide, another nitride or nothing, it wrongly grew the conductor in 11 (4 with that crowding), and nothing in 14. With O₂ or O₃ as the only co-reactant, all 12 processes of Co, Cu, Ni and W really gave oxides, but it gave the metal in 7. It was off by a mean 122 K (23% of the absolute temperature; +89 K with its sign) in 11 lowest reported temperatures of growth, most of all on the nitrides, against 79 K for guessing their median. In 11 temperatures of decomposition, many only bounds and none on Cu or Ni, it was off by 264 K (51%; +264 K), or 135 K (26%; +84 K) with graphite, against 66 K. Those figures count as 650 °C the 2 that didn't grow below that, and the 7 that didn't decompose (1 with graphite)."], "members": [{"member": "Al(C2H5)3", "note": "Its outcome depends on steps whose tops weren't found. Any metal from the precursor by itself grows at this compound face's rates, though it would soon cover the face, so such growth may be false. As the precursor lands, a ligand already lets go of much of its hold on the metal, so its binding includes that, and its first barriers aren't those of the whole molecule. Whether a search finds such a form is partly chance, and can make similar precursors' binding differ by over 2 eV. The precursor's carbon has no sink in the model's main runs, so any that stays shuts the face, and limits the growth by assumption. A lack of deposition by the precursor alone, or a window's upper end, is therefore no sign that it's stable. In the other limit, if its carbon can also become graphite with no barrier, which may be too easy, the precursor alone first goes on depositing at 400 °C in rev-vdW-DF2. Only bare C atoms and chains become graphite, so any other fragments can jam the face, and delay that by over 100 K.", "rev-vdW-DF2": 0.0, "r²SCAN+rVV10": 0.0, "optB88-vdW": 0.0, "RPBE": 0.0}, {"member": "Al(CH3)2Cl and then H2", "note": "Its outcome depends on steps whose tops weren't found. Any metal from the precursor by itself grows at this compound face's rates, though it would soon cover the face, so such growth may be false. As the precursor lands, a ligand already lets go of much of its hold on the metal, so its binding includes that, and its first barriers aren't those of the whole molecule. Whether a search finds such a form is partly chance, and can make similar precursors' binding differ by over 2 eV. The precursor's carbon has no sink in the model's main runs, so any that stays shuts the face, and limits the growth by assumption. A lack of deposition by the precursor alone, or a window's upper end, is therefore no sign that it's stable. In the other limit, if its carbon can also become graphite with no barrier, which may be too easy, the precursor alone first goes on depositing at 400 °C in rev-vdW-DF2. Only bare C atoms and chains become graphite, so any other fragments can jam the face, and delay that by over 100 K.", "rev-vdW-DF2": 0.0, "r²SCAN+rVV10": 0.0, "optB88-vdW": 0.0, "RPBE": 0.0}, {"member": "Al(CH3)3", "note": "Its outcome depends on steps whose tops weren't found. Any metal from the precursor by itself grows at this compound face's rates, though it would soon cover the face, so such growth may be false. As the precursor lands, a ligand already lets go of much of its hold on the metal, so its binding includes that, and its first barriers aren't those of the whole molecule. Whether a search finds such a form is partly chance, and can make similar precursors' binding differ by over 2 eV. The precursor's carbon has no sink in the model's main runs, so any that stays shuts the face, and limits the growth by assumption. A lack of deposition by the precursor alone, or a window's upper end, is therefore no sign that it's stable. In the other limit, if its carbon can also become graphite with no barrier, which may be too easy, the precursor alone first goes on depositing at 400 °C in rev-vdW-DF2. Only bare C atoms and chains become graphite, so any other fragments can jam the face, and delay that by over 100 K.", "rev-vdW-DF2": 0.0, "r²SCAN+rVV10": 0.0, "optB88-vdW": 0.0, "RPBE": 0.0}, {"member": "Al(CH3)3 and then H2", "note": "Its outcome depends on steps whose tops weren't found. Any metal from the precursor by itself grows at this compound face's rates, though it would soon cover the face, so such growth may be false. As the precursor lands, a ligand already lets go of much of its hold on the metal, so its binding includes that, and its first barriers aren't those of the whole molecule. Whether a search finds such a form is partly chance, and can make similar precursors' binding differ by over 2 eV. The precursor's carbon has no sink in the model's main runs, so any that stays shuts the face, and limits the growth by assumption. A lack of deposition by the precursor alone, or a window's upper end, is therefore no sign that it's stable. In the other limit, if its carbon can also become graphite with no barrier, which may be too easy, the precursor alone first goes on depositing at 400 °C in rev-vdW-DF2. Only bare C atoms and chains become graphite, so any other fragments can jam the face, and delay that by over 100 K.", "rev-vdW-DF2": 0.0, "r²SCAN+rVV10": 0.0, "optB88-vdW": 0.0, "RPBE": 0.0}, {"member": "Al(CH3CH(CH2)CH3)3", "note": "Its outcome depends on steps whose tops weren't found. Any metal from the precursor by itself grows at this compound face's rates, though it would soon cover the face, so such growth may be false. As the precursor lands, a ligand already lets go of much of its hold on the metal, so its binding includes that, and its first barriers aren't those of the whole molecule. Whether a search finds such a form is partly chance, and can make similar precursors' binding differ by over 2 eV. The precursor's carbon has no sink in the model's main runs, so any that stays shuts the face, and limits the growth by assumption. A lack of deposition by the precursor alone, or a window's upper end, is therefore no sign that it's stable. In the other limit, if its carbon can also become graphite with no barrier, which may be too easy, the precursor alone first goes on depositing at 400 °C in rev-vdW-DF2. Only bare C atoms and chains become graphite, so any other fragments can jam the face, and delay that by over 100 K.", "rev-vdW-DF2": 0.0, "r²SCAN+rVV10": 0.0, "optB88-vdW": 0.0, "RPBE": 0.0}, {"member": "Al(N(CH3)2)3 and then H2", "note": "Its outcome depends on steps whose tops weren't found. Any metal from the precursor by itself grows at this compound face's rates, though it would soon cover the face, so such growth may be false. As the precursor lands, a ligand already lets go of much of its hold on the metal, so its binding includes that, and its first barriers aren't those of the whole molecule. Whether a search finds such a form is partly chance, and can make similar precursors' binding differ by over 2 eV. The precursor's carbon has no sink in the model's main runs, so any that stays shuts the face, and limits the growth by assumption. A lack of deposition by the precursor alone, or a window's upper end, is therefore no sign that it's stable. In the other limit, if its carbon can also become graphite with no barrier, which may be too easy, the precursor alone first goes on depositing at 400 °C in rev-vdW-DF2. Only bare C atoms and chains become graphite, so any other fragments can jam the face, and delay that by over 100 K.", "rev-vdW-DF2": 0.0, "r²SCAN+rVV10": 0.0, "optB88-vdW": 0.0, "RPBE": 0.0}, {"member": "AlCl3 and then H2", "note": "Its outcome depends on steps whose tops weren't found. Any metal from the precursor by itself grows at this compound face's rates, though it would soon cover the face, so such growth may be false. As the precursor lands, a ligand already lets go of much of its hold on the metal, so its binding includes that, and its first barriers aren't those of the whole molecule. Whether a search finds such a form is partly chance, and can make similar precursors' binding differ by over 2 eV. The precursor's carbon has no sink in the model's main runs, so any that stays shuts the face, and limits the growth by assumption. A lack of deposition by the precursor alone, or a window's upper end, is therefore no sign that it's stable. In the other limit, if its carbon can also become graphite with no barrier, which may be too easy, the precursor alone first goes on depositing at 400 °C in rev-vdW-DF2. Only bare C atoms and chains become graphite, so any other fragments can jam the face, and delay that by over 100 K.", "rev-vdW-DF2": 0.0, "r²SCAN+rVV10": 0.0, "optB88-vdW": 0.0, "RPBE": 0.0}, {"member": "AlH(CH3)2", "note": "Its outcome depends on steps whose tops weren't found. Any metal from the precursor by itself grows at this compound face's rates, though it would soon cover the face, so such growth may be false. As the precursor lands, a ligand already lets go of much of its hold on the metal, so its binding includes that, and its first barriers aren't those of the whole molecule. Whether a search finds such a form is partly chance, and can make similar precursors' binding differ by over 2 eV. The precursor's carbon has no sink in the model's main runs, so any that stays shuts the face, and limits the growth by assumption. A lack of deposition by the precursor alone, or a window's upper end, is therefore no sign that it's stable. In the other limit, if its carbon can also become graphite with no barrier, which may be too easy, the precursor alone first goes on depositing at 400 °C in rev-vdW-DF2. Only bare C atoms and chains become graphite, so any other fragments can jam the face, and delay that by over 100 K. No calculated solid limits how fast AlH3 can leave, so that volatility is assumed.", "rev-vdW-DF2": 0.0, "r²SCAN+rVV10": 0.0, "optB88-vdW": 0.0, "RPBE": 0.0}, {"member": "AlH3(N(CH3)3)", "note": "Its outcome depends on steps whose tops weren't found. Any metal from the precursor by itself grows at this compound face's rates, though it would soon cover the face, so such growth may be false. As the precursor lands, a ligand already lets go of much of its hold on the metal, so its binding includes that, and its first barriers aren't those of the whole molecule. Whether a search finds such a form is partly chance, and can make similar precursors' binding differ by over 2 eV. The precursor's carbon has no sink in the model's main runs, so any that stays shuts the face, and limits the growth by assumption. A lack of deposition by the precursor alone, or a window's upper end, is therefore no sign that it's stable. In the other limit, if its carbon can also become graphite with no barrier, which may be too easy, the precursor alone first goes on depositing at 400 °C in rev-vdW-DF2. Only bare C atoms and chains become graphite, so any other fragments can jam the face, and delay that by over 100 K. No calculated solid limits how fast AlH3 can leave, so that volatility is assumed.", "rev-vdW-DF2": 0.0, "r²SCAN+rVV10": 0.0, "optB88-vdW": 0.0, "RPBE": 0.0}], "agreement": {"margin": 25.0, "all methods but RPBE": {"on_each_member's_sign": {"agree": 0, "disagree": 0, "too_close_to_tell": 9}, "on_each_pair's_order": {"agree": 0, "disagree": 0, "too_close_to_tell": 36}}, "all methods": {"on_each_member's_sign": {"agree": 0, "disagree": 0, "too_close_to_tell": 9}, "on_each_pair's_order": {"agree": 0, "disagree": 0, "too_close_to_tell": 36}}, "r²SCAN+rVV10 against rev-vdW-DF2": {"on_each_member's_sign": {"agree": 0, "disagree": 0, "too_close_to_tell": 9}, "on_each_pair's_order": {"agree": 0, "disagree": 0, "too_close_to_tell": 36}, "mean_difference": 0.0, "mean_absolute_difference_as_percent_of_the_mean_size": null, "mean_absolute_difference_in_changes_between_members_as_percent_of_their_mean_size": null}, "optB88-vdW against rev-vdW-DF2": {"on_each_member's_sign": {"agree": 0, "disagree": 0, "too_close_to_tell": 9}, "on_each_pair's_order": {"agree": 0, "disagree": 0, "too_close_to_tell": 36}, "mean_difference": 0.0, "mean_absolute_difference_as_percent_of_the_mean_size": null, "mean_absolute_difference_in_changes_between_members_as_percent_of_their_mean_size": null}, "RPBE against rev-vdW-DF2": {"on_each_member's_sign": {"agree": 0, "disagree": 0, "too_close_to_tell": 9}, "on_each_pair's_order": {"agree": 0, "disagree": 0, "too_close_to_tell": 36}, "mean_difference": 0.0, "mean_absolute_difference_as_percent_of_the_mean_size": null, "mean_absolute_difference_in_changes_between_members_as_percent_of_their_mean_size": null}}}]}